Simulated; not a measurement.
{"formula": "La3PdSi3", "space_group": "C2/m", "property": "magnetic ground state among collinear orders", "method": {"name": "r²SCAN", "program": "dft", "known_error": "On metals with no moment on V to Ni or in an f shell in our tests, it told rightly whether a magnet has a net moment or is an antiferromagnet in 4 of 7, gave moments to 7 of 18 that have no magnetic order, and made weak magnets' moments several times too large. Its competing phases and elements may have used any of our builds. Put on one zero, their energies agreed within 0.13 meV per atom in nine of ten, but about one magnetic run in fifty ended in another state."}, "notes": ["The moments are spins alone, and a site's is that within a sphere whose radius is about 0.4 of its atom's shortest bond.", "A label such as La2 counts that element's sites, in the structure's order.", "r²SCAN can give a metal moments that are too large, or that the real one lacks, and can choose the wrong order."], "caution": "Some of these results are doubtful; see the notes after them.", "values": {"magnetic_order": "antiferromagnetic", "kind_of_order_is_decided_in_this_method": false, "net_moment_μB_per_formula_unit": 0.0, "site_moments_μB": {"La2": [0.18, -0.18], "La3": [0.08, -0.08]}, "list_of_orders": [{"order": "the ground state's order (spins opposed in none of the La2–La2 pairs at 3.82 Å and all at 12.06 Å)", "energy_meV_per_magnetic_atom": -2.8}, {"order": "parallel spins", "energy_meV_per_magnetic_atom": 0}, {"order": "spins opposed in all of the La2–La2 pairs at 3.82 Å and all at 12.06 Å", "energy_meV_per_magnetic_atom": 2.0}, {"order": "spins opposed in all of the La2–La2 pairs at 3.82 Å and none at 12.06 Å", "energy_meV_per_magnetic_atom": 3.5}]}, "structure": {"cell": {"a": 11.201, "b": 4.424, "c": 15.043, "beta": 113.14}, "sites": [["La", "4i", 0.088, 0, 0.3977], ["La", "4i", 0.1032, 0, 0.9247], ["La", "4i", 0.2669, 0, 0.2195], ["Pd", "4i", 0.214, 0, 0.6305], ["Si", "4i", 0.3919, 0, 0.4401], ["Si", "4i", 0.3973, 0, 0.9264], ["Si", "4i", 0.4367, 0, 0.7762]], "relaxed_in": "r²SCAN", "starting_structure": "a guess, made by putting other elements into a known structure and scaling its cell"}, "ground_state": {"method": "r²SCAN", "program": "dft", "energy_above_hull_meV_per_atom": 9}, "notes_on_the_results": {"notes": ["By their coarse meshes of k-points, the list's energies can be several meV off.", "The crystal's relaxation moved far from the starting structure.", "The magnetic order is undecided, since the lowest states are too close to rank with confidence. One of them has a net moment of 0.9 μB per formula unit, and the values are for another. Spins are parallel out to 12.04 Å, and opposed in all of the La2–La2 pairs at 12.06 Å and in none at 12.11 Å. The spins form (001) layers 2.1 to 11.8 Å apart, two up and two down.", "This is the lowest state found from 13 collinear starts. The list's distances and energies, per magnetic atom, are from rougher runs with fewer k-points, on the structure relaxed from parallel spins. With the full k-points, and relaxed only where that promised a gain, this state lies 2.3 meV per magnetic atom below parallel spins. Relaxing this order promised next to no gain, so its structure is the one to which the parallel start relaxed. The list leaves out the state without moments, which lies at +59. The atoms that count as magnetic here are 1/3 of the La."]}}